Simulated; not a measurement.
{"formula": "Y6Ir5Pd", "space_group": "Immm", "property": "Bader charges", "method": {"name": "r²SCAN, with Bader's analysis of the density", "program": "our DFT code", "known_error": "In our tests on over 100 crystals, our DFT code's and VASP's mean charges of an element differed by 0.01 e in the median, and by about 0.3 e at most, in perchlorates, where our DFT code's match a calculation with all the electrons."}, "notes": ["Sites are numbered by element in the order of the structure's list, and are given only where an element's atoms differ by 0.05 e or more.", "A Bader charge is not an oxidation state: in a salt it's usually smaller, and in an alloy it also counts how the atoms share the space.", "Our own script averages the atoms' charges, and gives any maximum of the density on a bond between two like atoms of a non-metal or metalloid to those atoms.", "Electrons between the atoms, as in an electride, count as an atom's unless the density has a maximum there.", "The values leave out spin–orbit coupling."], "values": {"mean_charges_e": {"Y": 1.69, "Ir": -1.78, "Pd": -1.2}, "charges_of_unlike_sites_e": {"Ir1": -1.82, "Ir2": -1.73, "Ir3": -1.82}, "mean_basin_volumes_Å3": {"Y": 13.9, "Ir": 26.9, "Pd": 23.4}}, "structure": {"cell": {"a": 4.885, "b": 6.745, "c": 14.66}, "sites": [["Y", "4g", 0, 0.2469, 0], ["Y", "8l", 0, 0.2514, 0.3318], ["Ir", "2b", 0, 0.5, 0.5], ["Ir", "4i", 0, 0, 0.1661], ["Ir", "4j", 0.5, 0, 0.3341], ["Pd", "2c", 0.5, 0.5, 0]], "relaxed_in": "r²SCAN", "starting_structure": "a guess, made by putting other elements into another crystal's structure, and relaxing or resizing it with learned potentials"}, "ground_state": {"method": "r²SCAN", "program": "our DFT code", "energy_above_hull_meV_per_atom": 0, "magnetic_order": "none"}, "run_times": {"this_property": ["Our DFT code, r²SCAN single point with Bader charges (12 atoms, 432 k-points): 13 s on 16 vCPUs (AMD EPYC)."]}}